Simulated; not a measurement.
{"formula": "Y3Co4Al12", "space_group": "P6_3/mmc", "property": "orbital make-up of the electronic states", "method": {"name": "r²SCAN, with Löwdin's projections of the states", "program": "our DFT code", "known_error": "In our tests on 61 crystals, our DFT code and VASP agreed within 0.05 eV on a centre and 1 point on a share nine times in ten, but another choice of orbitals often changes a share by 10 to 60% of itself, and typically moves a centre by 0.1 eV, or by 0.3 for an early metal's d and 0.7 for a metal's p."}, "notes": ["Our DFT code projects the states on free atoms' orbitals, made orthogonal by Löwdin's method, and our own script averages over energy, so counts and shares are approximate.", "A shell's centre is the mean energy of the middle 80% of its filled states, over all its element's atoms, and its marks are the means around their 10% and 90% points. Its count includes its share of the bonds, so a formally empty shell has one too.", "Energies are from the Fermi level, and states are counted down to −12 eV, or −17 for Y 4d and Al 3p. A shell may have gaps between its marks, so its centre is a mean and needn't be a level. Weight in a distant band can pull a mark far out, and the centre too.", "Densities of states are of both spins, and are converged to about 5%, except beside narrow peaks and in dips. Those at the Fermi level are averaged over about 0.1 eV, so beside a steep edge they take in its tail.", "The rest of the states lies in shells that aren't named, such as most elements' outer s, or in no orbital, as between the atoms. Most metals' empty p shells aren't projected on, so their neighbours' counts and shares take in part of that weight.", "The d shell of Y is wide enough to take in part of the neighbours' states, so its weight in the filled states and at the Fermi level can be too high."], "values": {"filled_shells": {"Y 4d": {"electrons_per_atom": 2.4, "centre_eV": -2.32, "lower_mark_eV": -5.9, "upper_mark_eV": -0.3}, "Co 3d": {"electrons_per_atom": 8.1, "centre_eV": -1.64, "lower_mark_eV": -3.1, "upper_mark_eV": -0.7}, "Al 3p": {"electrons_per_atom": 2.2, "centre_eV": -3.58, "lower_mark_eV": -7.7, "upper_mark_eV": -0.8}}, "states_at_the_fermi_level_per_eV_per_atom": 0.28, "mean_states_per_eV_per_atom_in_ranges_from_the_fermi_level": {"−1.5 to 0 eV": 0.85, "−0.3 to 0 eV": 0.44, "0 to 0.3 eV": 0.14, "0 to 1.5 eV": 0.37}, "shares_at_the_fermi_level_percent": {"Co 3d": 36, "Y 4d": 32, "Al 3p": 25, "the rest": 8}, "states_at_the_fermi_level_per_eV_per_atom_of_its_element": {"Y 4d": 0.56, "Co 3d": 0.47, "Al 3p": 0.11}}, "structure": {"cell": {"a": 8.608, "c": 9.221}, "sites": [["Y", "6h", 0.1943, 0.3886, 0.25], ["Co", "2a", 0, 0, 0], ["Co", "6g", 0.5, 0, 0], ["Al", "2b", 0, 0, 0.25], ["Al", "4f", "1/3", "2/3", 0.0164], ["Al", "6h", 0.5599, 0.1198, 0.25], ["Al", "12k", 0.1629, 0.3258, 0.5748]], "relaxed_in": "r²SCAN", "starting_structure": "a guess, made by putting other elements into another crystal's structure, and relaxing or resizing it with learned potentials"}, "ground_state": {"method": "r²SCAN", "program": "our DFT code", "energy_above_hull_meV_per_atom": 0, "magnetic_order": "none"}, "notes_on_the_results": {"notes": ["Within 1.5 eV of the Fermi level the density of states, per eV and atom and averaged over about 0.1 eV, is highest (1.56) at −1.25 eV. It stays above half of that from −1.93 to −0.63 eV, which reaches beyond those 1.5 eV. Within 1.5 eV of the Fermi level it is lowest (0.062) at +0.35 eV."]}, "run_times": {"this_property": ["Our DFT code, r²SCAN single point with density of states (38 atoms, 100 k-points, 567-point k-mesh for the density of states): 88 s on 16 vCPUs (Intel Xeon)."]}}